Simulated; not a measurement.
{"material": "P-4m2 InGaSb₂(001) [zincblende (100)] on P4/nmm BiOBr(001)", "family": "junctions of semiconductors and insulators", "design": {"substrate": "BiOBr", "film": "InGaSb2", "fit": 1}, "method": "One abrupt interface between two stoichiometric slabs in vacuum, at 0 K, with the film strained to the substrate. Indices are on the axes of each space group's standard setting. Each crystal was relaxed beforehand in r²SCAN+rVV10 in VASP. The learned potential PET-MAD ranked its faces and endings, and with D3 chose the arrangement, and but for magnetic metals and some other magnets set the film's thinning and inner displacements and each slab's far face, which DFT holds as they are. r²SCAN+rVV10 in our DFT code (PAW, 480 eV, dipole correction) relaxed up to 6 Å on each side of the interface, and the same atoms of each slab alone, for up to three pairs of endings. The values are those of the pair with the highest work of separation less the cost of its two cuts, which is the potential's less what the bare slabs gain in DFT. Band edges are those of the unstrained bulk crystals in HSE06, plus any spin–orbit shift, lined up by the atoms' potentials in each slab's middle, and followed to the interface along any field there. The spin–orbit shifts of BiOBr and InGaSb₂ are HSE06's own, on that build. They're how far the whole zone's edges move, against the mean potential, when the coupling is turned on.", "check_against_measurements": {"summary": "The valence offsets were compared with published measurements on 103 pairs, whatever face was measured, and the conduction offsets on 40, many of them derived from measured gaps. They were 0.91 and 0.93 eV off (root mean square). Half of the valence offsets were within 0.38 eV, but 19 missed by over 1 eV, and the worst by 3.9 eV. Sorted afterwards, those with a face that is said to be made neutral by a partly filled plane, or with a warning of a field, did no better than predicting no change, and those with a gap of over 6 eV were about 1.2 eV off. The work and the dipole are unchecked. About a fifth of the library was added after this comparison: most of its magnets, ordered alloys and semimetals, every crystal of over 24 atoms, and those with Pr, Nd or a noble gas.", "properties": {"valence offset": {"bar": "missed, with a mean error in a change of 0.92 eV, against a bar of 0.35 and 1.76 for predicting no change", "least_change_taken_as_resolved": "0.95 eV"}, "conduction offset": {"bar": "missed, with a mean error in a change of 0.70 eV, against a bar of 0.35 and 1.42 for predicting no change", "least_change_taken_as_resolved": "0.95 eV"}}}, "warnings": ["Under this face, InGaSb₂'s ordered cell has planes with unlike shares of In and Ga, where a random alloy's are alike. So its bare levels and the values belong to this ordering and ending, and needn't be the alloy's.", "InGaSb₂ is a small ordered cell, which stands for a crystal whose mixed atoms are usually disordered. Its gap and band edges may differ from a random one's by a few tenths of an eV.", "Nothing tests how far the two crystals would react in time, or whether this interface could be grown. Other faces, endings or oxygen contents can give very different values."], "caution": "Some of these results are doubtful; see the notes after them.", "substrate": {"formula": "BiOBr", "space_group": "P4/nmm", "lattice_lengths_A": [3.926, 3.926, 8.146], "face": "(001)", "cells_in_the_ending": 1, "outer_planes_before_relaxing": "Br, Bi at 1.5 Å, O₂ at 2.8 Å", "on_the_relaxed_bare_face": "each element's outermost atom lies at a depth of 0.0 Å for Br, 1.6 Å for Bi and 2.8 Å for O", "hse06_gap_eV": 2.68, "r2scan_rvv10_gap_without_spin_orbit_coupling_eV": 2.52, "spin_orbit_coupling_included": true, "bare_ionisation_energy_eV": 7.82, "bare_electron_affinity_eV": 5.15}, "film": {"formula": "InGaSb2", "space_group": "P-4m2", "lattice_lengths_A": [4.445, 4.445, 6.388], "face": "(001)", "cells_in_the_ending": 2, "outer_planes_before_relaxing": "Ga, Sb₂ at 1.5 Å", "on_the_relaxed_bare_face": "each element's outermost atom lies at a depth of 0.0 Å for Sb, 0.0 Å for Ga and 1.8 Å for In", "note": "The lattice lengths are the unstrained crystal's, and the bare levels the strained film's.", "hse06_gap_eV": 0.08, "r2scan_rvv10_gap_without_spin_orbit_coupling_eV": 0.06, "spin_orbit_coupling_included": true, "bare_ionisation_energy_eV": 4.29, "bare_electron_affinity_eV": 4.21}, "fit": "4 cells of InGaSb₂(001) on 5 of BiOBr(001), with [010] along [120], in 77.1 Å² and 154 atoms; the film is strained by −1.2% and −1.2% in the plane and +1.3% along its normal", "values": {"valence_offset_eV": null, "conduction_offset_eV": null, "work_of_separation_J_per_m2": 0.19, "shortest_distance_across_A": 3.6, "interface_dipole_eV": null, "alignment": null}, "standard_errors": {"work_of_separation_J_per_m2": 0.02, "valence_offset_eV": null, "conduction_offset_eV": null, "interface_dipole_eV": null, "shortest_distance_across_A": 0.09}, "definitions": {"valence_offset_eV": "The film's valence edge less the substrate's.", "conduction_offset_eV": "The film's conduction edge less the substrate's.", "work_of_separation_J_per_m2": "The energy to part the interface into two relaxed slabs, with the film still strained.", "shortest_distance_across_A": "The shortest distance between an atom of the substrate and one of the film.", "interface_dipole_eV": "How far joining raises the film's levels against the substrate's, from where a common vacuum level puts them.", "standard_errors": "Rough allowances for tied endings, a field in a slab, charge in r²SCAN's bands or a semimetal's gap on the k-mesh. They aren't statistical, and leave out the method's own error."}, "search": ["the learned potential PET-MAD, with D3's dispersion, relaxed 32 placings of 2 pairs of endings, and has a work of separation of 0.27 J/m² for this one", "BiOBr ends, before relaxing and in one cell of its face, in Br, Bi at 1.5 Å, O₂ at 2.8 Å", "InGaSb₂(001) is made neutral by a partly filled outer plane, and ends, before relaxing and in 2 cells of its face, in Ga, Sb₂ at 1.5 Å", "InGaSb₂'s indices are on its ordered cell's axes, and its (001) is the (100) face of its parent zincblende"], "other_endings": null, "bonding": "shortest distance across 3.60 Å (Ga–Br, the film's atom first); contacts within 1.17 times their covalent radii and 0.7 Å of both atoms' shortest: none", "structure": {"cell_A": [[3.926, 7.851, 0.0], [-7.851, 3.926, 0.0], [0.0, 0.0, 61.44]], "symbols": "Br Bi O O Bi Br Br Bi O O Bi Br Br Bi O O Bi Br Br Bi O O Bi Br Br Bi O O Bi Br Br Bi O O Bi Br Br Bi O O Bi Br Br Bi O O Bi Br Br Bi O O Bi Br Br Bi O O Bi Br Br Bi O O Bi Br Br Bi O O Bi Br Br Bi O O Bi Br Br Bi O O Bi Br Br Bi O O Bi Br Ga Sb Sb In In Sb Sb Ga Ga Sb Sb In In Sb Sb Ga Ga Sb Sb In In Sb Sb Ga Ga Sb Sb In In Sb Sb Ga Ga Sb Sb In In Sb Sb Ga Ga Sb Sb In In Sb Sb Ga Ga Sb Sb In In Sb Sb Ga Ga Sb Sb In In Sb Sb Ga", "substrate_atoms": 90, "positions_from_the_learned_potential_A": [[-1.97, 3.93, 6.62], [-3.93, 5.89, 8.22], [-3.93, 3.93, 9.46], [-1.97, 5.89, 9.46], [-1.97, 3.93, 10.7], [-3.93, 5.89, 12.24], [-1.96, 3.93, 14.8], [-3.93, 5.89, 16.34], [-3.93, 3.93, 17.59], [-1.96, 5.89, 17.59], [-1.96, 3.93, 18.84], [-3.93, 5.89, 20.39], [-1.96, 3.93, 22.94], [-3.93, 5.91, 24.46], [-3.93, 3.94, 25.7], [-1.96, 5.89, 25.71], [-1.95, 3.9, 26.9], [-3.92, 5.77, 28.79], [-1.97, 7.86, 6.62], [-3.93, 9.81, 8.22], [-3.93, 7.85, 9.46], [-1.97, 9.82, 9.46], [-1.97, 7.85, 10.7], [-3.93, 9.81, 12.24], [-1.96, 7.85, 14.8], [-3.93, 9.81, 16.34], [-3.93, 7.85, 17.59], [-1.96, 9.81, 17.59], [-1.96, 7.85, 18.84], [-3.93, 9.81, 20.39], [-1.96, 7.85, 22.94], [-3.93, 9.79, 24.46], [-3.92, 7.85, 25.75], [-1.97, 9.81, 25.72], [-1.91, 7.84, 26.93], [-3.88, 9.94, 28.74], [-5.89, 3.93, 6.62], [-0.01, 1.96, 8.22], [-0.0, 0.0, 9.46], [-5.89, 5.89, 9.46], [-5.89, 3.93, 10.7], [0.0, 1.96, 12.24], [-5.89, 3.93, 14.8], [0.0, 1.96, 16.34], [0.0, 0.0, 17.59], [-5.89, 5.89, 17.59], [-5.89, 3.93, 18.84], [0.0, 1.96, 20.39], [-5.89, 3.93, 22.94], [0.01, 1.95, 24.42], [-3.91, 11.77, 25.7], [-5.88, 5.9, 25.73], [-5.88, 3.93, 26.91], [-0.03, 2.03, 28.44], [1.96, 3.93, 6.62], [-0.01, 5.89, 8.22], [-0.0, 3.93, 9.46], [1.96, 5.89, 9.46], [1.96, 3.93, 10.7], [0.0, 5.89, 12.24], [-5.89, 7.85, 14.8], [0.0, 5.89, 16.34], [0.0, 3.93, 17.59], [1.96, 5.89, 17.59], [-5.89, 7.85, 18.84], [0.0, 5.89, 20.39], [-5.89, 7.85, 22.94], [-0.0, 5.89, 24.42], [0.02, 3.93, 25.69], [1.97, 5.88, 25.72], [1.92, 3.94, 26.93], [0.01, 5.88, 28.51], [1.96, 7.86, 6.62], [-0.01, 9.81, 8.22], [-0.0, 7.85, 9.46], [-1.97, 1.96, 9.46], [1.96, 7.85, 10.7], [-3.93, 1.96, 12.24], [1.96, 7.85, 14.8], [-3.93, 1.96, 16.34], [0.0, 7.85, 17.59], [-1.96, 1.96, 17.59], [1.96, 7.85, 18.84], [-3.93, 1.96, 20.39], [1.96, 7.85, 22.94], [-3.94, 1.98, 24.42], [-0.01, 7.85, 25.69], [-1.96, 1.96, 25.67], [1.96, 7.88, 26.91], [0.02, 9.75, 28.43], [1.13, 2.93, 54.82], [1.4, 7.7, 54.79], [-1.11, 4.05, 54.79], [-5.75, 3.91, 52.99], [-1.82, 1.95, 52.99], [0.14, 0.98, 51.23], [-3.79, 2.93, 51.24], [1.13, 2.93, 49.75], [-2.8, 4.9, 49.75], [1.12, 7.84, 48.25], [-0.84, 3.91, 48.25], [-5.75, 3.92, 46.52], [-1.83, 1.95, 46.52], [0.14, 0.97, 44.79], [-3.79, 2.94, 44.79], [1.13, 2.93, 43.28], [-2.8, 4.9, 43.28], [1.12, 7.84, 41.78], [-0.84, 3.91, 41.78], [-5.75, 3.92, 40.05], [-1.83, 1.95, 40.05], [0.14, 0.97, 38.32], [-3.79, 2.94, 38.32], [1.13, 2.93, 36.81], [-2.8, 4.9, 36.81], [1.13, 7.84, 35.32], [-0.83, 3.94, 35.32], [-5.73, 3.91, 33.64], [-1.8, 1.95, 33.57], [0.28, 1.13, 31.85], [-3.88, 2.77, 31.86], [-2.94, 5.1, 31.3], [-0.83, 8.82, 54.82], [-4.49, 5.74, 54.79], [-3.07, 9.93, 54.79], [0.14, 5.88, 52.99], [-3.79, 7.84, 52.99], [-1.82, 6.87, 51.23], [2.1, 4.89, 51.24], [-0.84, 8.82, 49.75], [3.09, 6.86, 49.75], [-4.77, 5.88, 48.25], [-2.8, 9.8, 48.25], [0.13, 5.88, 46.52], [-3.79, 7.84, 46.52], [-1.83, 6.86, 44.79], [2.1, 4.9, 44.79], [-0.84, 8.82, 43.28], [3.09, 6.86, 43.28], [-4.77, 5.88, 41.78], [-2.8, 9.8, 41.78], [0.13, 5.88, 40.05], [-3.79, 7.84, 40.05], [-1.83, 6.86, 38.32], [2.1, 4.9, 38.32], [-0.84, 8.82, 36.81], [3.09, 6.86, 36.81], [-4.75, 5.9, 35.34], [-2.81, 9.78, 35.34], [0.12, 5.9, 33.52], [-3.8, 7.85, 33.53], [-1.65, 7.27, 31.77], [1.89, 4.52, 31.78], [3.2, 6.66, 31.33]], "relaxed_positions_A": [[-1.97, 3.93, 6.62], [-3.93, 5.89, 8.22], [-3.93, 3.93, 9.46], [-1.97, 5.89, 9.46], [-1.97, 3.93, 10.7], [-3.93, 5.89, 12.24], [-1.96, 3.93, 14.8], [-3.93, 5.89, 16.34], [-3.93, 3.93, 17.59], [-1.96, 5.89, 17.59], [-1.96, 3.93, 18.84], [-3.93, 5.89, 20.39], [-1.96, 3.93, 22.94], [-3.93, 5.89, 24.48], [-3.93, 3.93, 25.71], [-1.96, 5.89, 25.72], [-1.96, 3.93, 26.95], [-3.95, 5.87, 28.57], [-1.97, 7.86, 6.62], [-3.93, 9.81, 8.22], [-3.93, 7.85, 9.46], [-1.97, 9.82, 9.46], [-1.97, 7.85, 10.7], [-3.93, 9.81, 12.24], [-1.96, 7.85, 14.8], [-3.93, 9.81, 16.34], [-3.93, 7.85, 17.59], [-1.96, 9.81, 17.59], [-1.96, 7.85, 18.84], [-3.93, 9.81, 20.39], [-1.96, 7.85, 22.94], [-3.92, 9.81, 24.48], [-3.93, 7.85, 25.73], [-1.97, 9.81, 25.72], [-1.96, 7.85, 26.96], [-3.89, 9.84, 28.56], [-5.89, 3.93, 6.62], [-0.01, 1.96, 8.22], [-0.0, 0.0, 9.46], [-5.89, 5.89, 9.46], [-5.89, 3.93, 10.7], [0.0, 1.96, 12.24], [-5.89, 3.93, 14.8], [0.0, 1.96, 16.34], [0.0, 0.0, 17.59], [-5.89, 5.89, 17.59], [-5.89, 3.93, 18.84], [0.0, 1.96, 20.39], [-5.89, 3.93, 22.94], [0.0, 1.96, 24.48], [-3.92, 11.77, 25.71], [-5.89, 5.9, 25.72], [-5.89, 3.93, 26.96], [-0.02, 2.0, 28.46], [1.96, 3.93, 6.62], [-0.01, 5.89, 8.22], [-0.0, 3.93, 9.46], [1.96, 5.89, 9.46], [1.96, 3.93, 10.7], [0.0, 5.89, 12.24], [-5.89, 7.85, 14.8], [0.0, 5.89, 16.34], [0.0, 3.93, 17.59], [1.96, 5.89, 17.59], [-5.89, 7.85, 18.84], [0.0, 5.89, 20.39], [-5.89, 7.85, 22.94], [-0.0, 5.89, 24.47], [0.0, 3.93, 25.71], [1.97, 5.89, 25.72], [1.96, 3.93, 26.96], [0.01, 5.88, 28.53], [1.96, 7.86, 6.62], [-0.01, 9.81, 8.22], [-0.0, 7.85, 9.46], [-1.97, 1.96, 9.46], [1.96, 7.85, 10.7], [-3.93, 1.96, 12.24], [1.96, 7.85, 14.8], [-3.93, 1.96, 16.34], [0.0, 7.85, 17.59], [-1.96, 1.96, 17.59], [1.96, 7.85, 18.84], [-3.93, 1.96, 20.39], [1.96, 7.85, 22.94], [-3.93, 1.97, 24.48], [-0.0, 7.84, 25.71], [-1.96, 1.96, 25.7], [1.96, 7.85, 26.95], [0.01, 9.78, 28.46], [1.14, 2.94, 55.05], [1.41, 7.71, 55.02], [-1.1, 4.05, 55.02], [-5.74, 3.92, 53.22], [-1.82, 1.96, 53.22], [0.15, 0.98, 51.46], [-3.78, 2.94, 51.46], [1.13, 2.94, 49.98], [-2.79, 4.9, 49.98], [1.13, 7.84, 48.48], [-0.83, 3.92, 48.48], [-5.75, 3.92, 46.75], [-1.82, 1.96, 46.75], [0.14, 0.98, 45.01], [-3.78, 2.94, 45.01], [1.13, 2.94, 43.51], [-2.79, 4.9, 43.51], [1.13, 7.84, 42.0], [-0.83, 3.92, 42.0], [-5.75, 3.92, 40.27], [-1.82, 1.96, 40.27], [0.14, 0.98, 38.54], [-3.78, 2.94, 38.54], [1.13, 2.94, 37.04], [-2.79, 4.9, 37.04], [1.14, 7.83, 35.53], [-0.83, 3.94, 35.53], [-5.74, 3.91, 33.85], [-1.8, 1.96, 33.81], [0.31, 1.23, 32.02], [-3.92, 2.67, 32.02], [-2.8, 4.96, 31.94], [-0.83, 8.82, 55.05], [-4.48, 5.74, 55.02], [-3.07, 9.94, 55.02], [0.15, 5.88, 53.22], [-3.78, 7.84, 53.22], [-1.81, 6.87, 51.46], [2.11, 4.9, 51.46], [-0.83, 8.83, 49.98], [3.1, 6.86, 49.98], [-4.76, 5.88, 48.48], [-2.8, 9.81, 48.48], [0.14, 5.88, 46.75], [-3.78, 7.85, 46.75], [-1.82, 6.87, 45.01], [2.11, 4.9, 45.01], [-0.83, 8.83, 43.51], [3.1, 6.86, 43.51], [-4.76, 5.88, 42.0], [-2.8, 9.81, 42.0], [0.14, 5.88, 40.27], [-3.78, 7.85, 40.27], [-1.82, 6.87, 38.54], [2.11, 4.9, 38.54], [-0.83, 8.83, 37.04], [3.1, 6.86, 37.04], [-4.74, 5.9, 35.54], [-2.81, 9.79, 35.54], [0.14, 5.89, 33.76], [-3.79, 7.85, 33.77], [-1.65, 7.23, 31.95], [1.93, 4.55, 31.95], [3.09, 6.81, 31.93]], "largest_force_eV_per_A": 0.049}, "notes_on_the_results": {"warnings": ["InGaSb₂'s bare levels, and so the dipole, are those of its partly filled plane, and may be far from a real surface's. So may the line-up, where the crystals hardly bond.", "Spin–orbit coupling may close or invert InGaSb₂'s gap, so its edges may be out by a few tenths of an eV.", "The joined cell has rearranged, moving an atom of Ga in InGaSb₂ by 1.4 Å, and another search could end elsewhere.", "Alone, the slab of InGaSb₂ has rearranged, moving an atom of Ga by 1.4 Å, much as in the joined cell. Its bare levels are that slab's, and the work is measured against it.", "The comparison with measurements had no search of the whole zone, and took every spin–orbit shift from r²SCAN, so it doesn't test how the edges of BiOBr and InGaSb₂ are found here.", "Another pair of endings ties with the first, in this ranking or in the potential's alone, so its values could have come first."], "why_null": "Values of valence_offset_eV, conduction_offset_eV, interface_dipole_eV, alignment and other_endings that aren't known to be sound are left out."}, "run_times": ["structure search with the learned potential PET-MAD and D3 (154 atoms): 249 s on 16 vCPUs (Intel Xeon).", "r²SCAN+rVV10 potentials and edges of a bulk crystal in our DFT code, 2 runs (4 to 6 atoms): 4 to 6 s each on 16 vCPUs (AMD EPYC).", "HSE06 band edges of a bulk crystal in our DFT code, 2 runs (4 to 6 atoms): 6 to 8 s each on 16 vCPUs (AMD EPYC).", "r²SCAN+rVV10 relaxation of a slab in our DFT code, 5 runs (64 to 154 atoms): 50 to 1,068 s each on 16 vCPUs (Intel Xeon).", "r²SCAN+rVV10 single point of a slab in our DFT code, 2 runs (154 atoms): 279 to 283 s each on 60 vCPUs (Intel Xeon).", "r²SCAN+rVV10 single point of a slab in our DFT code, 3 runs (64 to 90 atoms): 114 to 118 s each on 16 vCPUs (Intel Xeon).", "HSE06 band edges of BiOBr, at listed points and over the zone, in our DFT code (6 atoms): 13 s on 16 vCPUs (AMD EPYC).", "HSE06 band edges of BiOBr over the zone, without and with spin–orbit coupling, each started from r²SCAN, in our DFT code (6 atoms): 175 s on 16 vCPUs (Intel Xeon).", "HSE06 band edges of InGaSb₂, at listed points and over the zone, in our DFT code (4 atoms): 8 s on 16 vCPUs (AMD EPYC).", "HSE06 band edges of InGaSb₂ over the zone, without and with spin–orbit coupling, each started from r²SCAN, in our DFT code (4 atoms): 70 s on 16 vCPUs (Intel Xeon)."]}